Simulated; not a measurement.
{"formula": "LiAcP4O12", "space_group": "C2/c", "property": "orbital make-up of the electronic states", "method": {"name": "r²SCAN, with Löwdin's projections of the states", "program": "our DFT code", "known_error": "In our tests on 61 crystals, our DFT code and VASP agreed within 0.05 eV on a centre and 1 point on a share nine times in ten, but another choice of orbitals often changes a share by 10 to 60% of itself, and typically moves a centre by 0.1 eV, or by 0.3 for an early metal's d and 0.7 for a metal's p."}, "notes": ["Our DFT code projects the states on free atoms' orbitals, made orthogonal by Löwdin's method, and our own script averages over energy, so counts and shares are approximate.", "A shell's centre is the mean energy of the middle 80% of its filled states, over all its element's atoms, and its marks are the means around their 10% and 90% points. Its count includes its share of the bonds, so a formally empty shell has one too.", "What a shell has below the lowest energy that is counted, as in the 2s bands of N, O and F, is left out, so its count can be short.", "Energies are from the valence-band top, and states are counted down to −12 eV. A shell may have gaps between its marks, so its centre is a mean and needn't be a level. Weight in a distant band can pull a mark far out, and the centre too.", "The shares of the highest filled and the lowest empty state are means over any states that are degenerate with them. Those within 0.3 eV can differ, since a flatter band nearby can outweigh that state.", "The d shell of Ac is wide enough to take in part of the neighbours' states, so its weight in the filled states can be too high.", "The f shell of Ac is empty in the free atom, so its count is mixed in from other states, and its weight in the filled states depends much on the projection.", "The values leave out spin–orbit coupling.", "The remaining notes are on the crystal's structure and ground state.", "The gap in r²SCAN is typically 20 to 30% too narrow, by our tests."], "caution": "Some of these results are doubtful; see the notes after them.", "values": {"filled_shells": {"Ac 6d": {"electrons_per_atom": 1.0, "centre_eV": -3.04, "lower_mark_eV": -5.3, "upper_mark_eV": -0.6}, "Ac 5f": {"electrons_per_atom": 0.4, "centre_eV": -2.14, "lower_mark_eV": -5.0, "upper_mark_eV": -0.3}, "P 3p": {"electrons_per_atom": 1.1, "centre_eV": -5.29, "lower_mark_eV": -9.6, "upper_mark_eV": -1.7}, "O 2p": {"electrons_per_atom": 5.0, "centre_eV": -2.41, "lower_mark_eV": -6.8, "upper_mark_eV": -0.3}}, "shares_within_0.3_eV_of_the_valence_band_top_percent": {"O 2p": 96, "P 3p": 1, "Ac 5f": 1, "Ac 6d": 1, "the rest": 2}, "shares_within_0.3_eV_of_the_conduction_band_bottom_percent": {"O 2p": 4, "Ac 6d": 2, "P 3p": 1, "the rest": 94}, "shares_of_the_highest_filled_state_percent": {"O 2p": 97, "P 3p": 1, "Ac 5f": 1, "the rest": 2}, "shares_of_the_lowest_empty_state_percent": {"O 2p": 3, "Ac 6d": 1, "the rest": 95}}, "structure": {"cell": {"a": 16.844, "b": 7.175, "c": 10.112, "beta": 126.99}, "sites": [["Li", "4e", 0, 0.193, 0.25], ["Ac", "4e", 0, 0.6918, 0.25], ["P", "8f", 0.1398, 0.0656, 0.6101], ["P", "8f", 0.1521, 0.3271, 0.2072], ["O", "8f", 0.0672, 0.0103, 0.4319], ["O", "8f", 0.0784, 0.3798, 0.2375], ["O", "8f", 0.1154, 0.2256, 0.673], ["O", "8f", 0.1337, 0.3816, 0.0492], ["O", "8f", 0.1651, 0.1056, 0.2304], ["O", "8f", 0.2425, 0.1008, 0.637]], "relaxed_in": "r²SCAN", "starting_structure": "a guess, made by putting other elements into another crystal's structure, and relaxing or resizing it with learned potentials"}, "ground_state": {"method": "r²SCAN", "program": "our DFT code", "energy_above_hull_meV_per_atom": 0, "magnetic_order": "none"}, "notes_on_the_results": {"notes": ["The rest of the states lies in shells that aren't named, such as most elements' outer s, or in no orbital, as between the atoms. At the conduction-band bottom it is so large that the named shells are a poor description. Most metals' empty p shells aren't projected on, so their neighbours' counts and shares take in part of that weight."]}, "run_times": {"this_property": ["Our DFT code, r²SCAN single point with density of states (36 atoms, 5×5×5 k-mesh, 10×10×10 k-mesh for the density of states): 3.6 min on 16 vCPUs (Intel Xeon)."]}}